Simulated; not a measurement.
{"formula": "Y5BiSb4", "space_group": "R-3m", "property": "Bader charges", "method": {"name": "r²SCAN+rVV10, with Bader's analysis of the density", "program": "our DFT code", "known_error": "In our tests on over 100 crystals, our DFT code's and VASP's mean charges of an element differed by 0.01 e in the median, and by about 0.3 e at most, in perchlorates, where our DFT code's match a calculation with all the electrons."}, "notes": ["A Bader charge is not an oxidation state: in a salt it's usually smaller, and in an alloy it also counts how the atoms share the space.", "Our own script averages the atoms' charges, and gives any maximum of the density on a bond between two like atoms of a non-metal or metalloid to those atoms.", "Electrons between the atoms, as in an electride, count as an atom's unless the density has a maximum there.", "The values leave out spin–orbit coupling."], "structure": {"cell": {"a": 4.387, "c": 53.75}, "sites": [["Y", "3a", 0, 0, 0], ["Y", "6c", 0, 0, 0.2011], ["Y", "6c", 0, 0, 0.3994], ["Bi", "3b", 0, 0, 0.5], ["Sb", "6c", 0, 0, 0.0994], ["Sb", "6c", 0, 0, 0.3002]], "relaxed_in": "r²SCAN+rVV10", "starting_structure": "a guess, made by putting other elements into another crystal's structure, and relaxing or resizing it with learned potentials"}, "values": {"mean_charges_e": {"Y": 1.73, "Bi": -1.66, "Sb": -1.75}, "mean_basin_volumes_Å3": {"Y": 16.9, "Bi": 43.9, "Sb": 42.5}}, "ground_state": {"method": "r²SCAN+rVV10", "program": "our DFT code", "energy_above_hull_meV_per_atom": 0, "magnetic_order": "none"}, "run_times": {"this_property": ["Our DFT code, r²SCAN+rVV10 single point with Bader charges (10 atoms, 361 k-points): 12 s on 16 vCPUs (AMD EPYC)."]}}